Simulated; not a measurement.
{"property": "segregation of a dopant, solute or vacancy to a planar fault", "host": "GaN", "host_structure": "wurtzite", "fault": "inversion domain boundary of the type IDB* on (1 0 -1 0)", "guest": "a vacancy of N, at a charge of +1", "series": ["Guests on sites of N at the inversion domain boundary of the type IDB* on (1 0 -1 0) in wurtzite GaN"], "definition": "A segregation energy is that of the cell with the guest at a site, less that with it at the reference, 7.4 Å from the fault's middle. A negative one means that the fault binds the guest. The two elements change places across the boundary, and one side is shifted by c/2, so that as built no like atoms bond. The cell has a uniform background of opposite charge, and no free carriers. The record is for this charge alone, which needn't be the stable one.", "method": "r²SCAN, with plane waves and PAW, in a fixed periodic cell of 288 sites, in which the faults lie 17 Å apart and the guest 9.6 Å from its images. The learned potential PET-MAD, which knows no charge, relaxed 18 starts, with the guest or its neighbours pushed off each site. r²SCAN relaxed every atom, from each ideal site, shaken and without symmetry. The plane waves faded out smoothly about a cutoff of 510 eV, with Gaussian smearing of 0.01 eV, and energies are taken to zero width. The k-mesh was 2×2×1, shifted off Γ. The DFT code's search for lower electronic states ran on each final structure, and included magnetic ones. HSE06 and PBEsol repeated the main sites as single points on r²SCAN's structures, at 480 and 480 eV. The structures were scaled by 1.000 for PBEsol, which brings the pure host to that functional's own volume. There is no spin–orbit coupling, and no vibration or temperature. Neighbours are listed out to 2.37 Å, or to 1.22 times the nearest one's distance if that is more.", "known_errors": "No segregation energy has been checked against a measurement. Wider or longer cells moved ten guests' energies by 0.003 eV (3%) on average, and at most by 0.019. A search with about three times the starts, and harder shakes, changed one of 32 cases drawn at random by over 0.01 eV: an interstitial H, by 0.08. None of those guests had a lone pair.", "segregation_energy_on_the_site_nearest_the_fault's_middle_eV": {"r2SCAN": -0.254, "HSE06": -0.246, "PBEsol": -0.236}, "agreement": "The methods agree on the sign. They span 0.018, or 7% of their mean size.", "sites": [{"height_ang": -0.97, "segregation_energy_eV": {"r2SCAN": -0.254, "HSE06": -0.246, "PBEsol": -0.236}, "r2SCAN": {"without_the_guest": {"neighbours_ang": "2 Ga at 1.925, 1 Ga at 1.948, 1 Ga at 1.982", "bader_charge_e": -1.68}, "neighbours_ang": "2 Ga at 1.884, 1 Ga at 1.895, 1 Ga at 2.181", "gap_on_a_mesh_that_misses_the_band_edges_eV": 2.76}}, {"height_ang": -1.87, "segregation_energy_eV": {"r2SCAN": -0.046, "HSE06": -0.019, "PBEsol": -0.052}, "r2SCAN": {"without_the_guest": {"neighbours_ang": "2 Ga at 1.928, 1 Ga at 1.945, 1 Ga at 1.953", "bader_charge_e": -1.67}, "neighbours_ang": "2 Ga at 1.893, 1 Ga at 1.955, 1 Ga at 2.033", "gap_on_a_mesh_that_misses_the_band_edges_eV": 2.61}}, {"height_ang": -3.7, "segregation_energy_eV": {"r2SCAN": -0.031}, "r2SCAN": {"without_the_guest": {"neighbours_ang": "2 Ga at 1.944, 1 Ga at 1.950, 1 Ga at 1.955", "bader_charge_e": -1.67}, "neighbours_ang": "2 Ga at 1.947, 1 Ga at 1.964, 1 Ga at 2.024", "gap_on_a_mesh_that_misses_the_band_edges_eV": 2.7}}, {"height_ang": -4.62, "segregation_energy_eV": {"r2SCAN": 0.011}, "r2SCAN": {"without_the_guest": {"neighbours_ang": "3 Ga at 1.945, 1 Ga at 1.955", "bader_charge_e": -1.67}, "neighbours_ang": "2 Ga at 1.947, 1 Ga at 1.971, 1 Ga at 2.004", "gap_on_a_mesh_that_misses_the_band_edges_eV": 2.69}}, {"height_ang": -6.46, "segregation_energy_eV": {"r2SCAN": -0.008}, "r2SCAN": {"without_the_guest": {"neighbours_ang": "3 Ga at 1.946, 1 Ga at 1.953", "bader_charge_e": -1.67}, "neighbours_ang": "2 Ga at 1.956, 1 Ga at 1.971, 1 Ga at 1.988", "gap_on_a_mesh_that_misses_the_band_edges_eV": 2.7}}, {"height_ang": -7.37, "role": "the reference", "stands_at_eV": 0.0, "r2SCAN": {"without_the_guest": {"neighbours_ang": "3 Ga at 1.945, 1 Ga at 1.954", "bader_charge_e": -1.67}, "neighbours_ang": "2 Ga at 1.956, 1 Ga at 1.966, 1 Ga at 1.992", "gap_on_a_mesh_that_misses_the_band_edges_eV": 2.7}}], "clean_fault_r2SCAN": {"energy_mJ_per_m2": 323, "expansion_along_the_normal_ang": 0.044, "volume_for_each_site_ang3": 11.41}, "perfect_crystal_r2SCAN": {"space_group": "P6_3mc (186)", "unstrained_cell_to_which_the_indices_refer": {"a_ang": 3.184, "b_ang": 3.184, "c_ang": 5.184, "alpha": 90.0, "beta": 90.0, "gamma": 120.0}, "bulk_modulus_at_fixed_shape_and_sites_GPa": 197, "unstrained_gap_eV": 2.37}, "structures_r2SCAN": {"about": "The atoms are those nearest the guest, in Å from it, with z along the fault's normal.", "cell_ang": [[9.551, 0.0, 0.0], [0.0, 10.369, 0.0], [0.0, 0.0, 33.174]], "at_a_height_of_-0.97_ang": ["Ga -1.556 -0.620 -0.863", "Ga 1.556 -0.620 -0.863", "Ga 0.000 0.054 1.894", "Ga 0.000 2.181 0.020", "N 0.000 2.018 1.905", "N -1.574 0.019 -2.698", "N 1.574 0.019 -2.698", "N -1.577 -2.559 -0.880", "N 1.577 -2.559 -0.880", "N 3.163 0.002 0.000", "N -3.163 0.003 0.000", "N -1.596 2.610 -0.893", "N 1.596 2.610 -0.893", "Ga 0.000 -3.225 0.002", "N -1.577 -0.566 2.798", "N 1.577 -0.566 2.798"], "at_the_reference": ["Ga 1.598 -0.648 0.922", "Ga -1.599 -0.648 0.922", "Ga 0.000 -0.652 -1.854", "Ga 0.000 1.992 0.001", "N 0.000 2.568 -1.831", "N 1.589 2.569 0.916", "N -1.589 2.569 0.916", "N 1.579 -0.001 2.737", "N 1.586 -0.003 -2.734", "N -1.579 -0.001 2.737", "N -1.586 -0.002 -2.734", "N 1.582 -2.587 0.911", "N -1.582 -2.587 0.911", "N 0.000 -2.588 -1.825", "N 3.171 -0.004 -0.004", "N -3.171 -0.004 -0.004", "Ga 0.000 -3.250 0.000"]}, "run_times": ["r²SCAN relaxation of the perfect crystal, in the DFT code (4 atoms): 12 s on 8 vCPUs (AMD EPYC).", "a search of a boundary's structures on the learned potential PET-MAD (48 atoms): 48 s on 16 vCPUs (AMD EPYC).", "r²SCAN relaxation of a fault, with single points of it and of the perfect crystal, in the DFT code (48 atoms): 442 s on 16 vCPUs (AMD EPYC).", "a search of a guest's sites and forms on the learned potential PET-MAD (288 atoms): 87 s on 16 vCPUs (Intel Xeon).", "r²SCAN runs of the wide cell without a guest, in the DFT code, 2 runs (288 atoms): 70 to 311 s each on 16 vCPUs (AMD EPYC, Intel Xeon).", "r²SCAN relaxation and single point of a guest at one site, in the DFT code, 6 runs (287 atoms): 770 to 1,740 s each on 16 vCPUs (Intel Xeon).", "HSE06 single points on r²SCAN's structures, in the DFT code (287 atoms): 2,172 s on 32 vCPUs (AMD EPYC).", "PBEsol search for the perfect crystal's volume, in the DFT code (4 atoms): 4 s on 8 vCPUs (AMD EPYC).", "PBEsol single points on r²SCAN's structures, in the DFT code, 3 runs (287 atoms): 222 to 690 s each on 16 vCPUs (AMD EPYC 9755, Intel Xeon 6975P-C)."]}